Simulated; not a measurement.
{"title": "C dissolved in TiSi, between its sites and at its vacancies", "series": ["C in silicides, at vacancies", "C in silicides, between the sites", "Light impurities in TiSi, at Si vacancies", "Light impurities in TiSi, at Ti vacancies", "Light impurities in TiSi, between the sites"], "method": "Plane-wave PAW DFT in VASP 6.6.1, in a neutral periodic cell of the ideal crystal, of fixed size, with no spin–orbit coupling. The supercells have no spin, though PBEsol tested the guest's main structures for a moment. The learned potentials PET-MAD-S 1.6 and PET-OMat-S 1.0 proposed structures and shaped the optimiser's steps, and give none of the values. r²SCAN relaxed them with quicker settings: a coarse 2×2×2 k-mesh, a smearing of 0.2 eV, a cutoff of 400 eV, and softer PAW datasets, some with fewer semicore shells. Those also gave the guest's force constants, by central differences with the host held still. Its final energies are single points at 500 eV, with the recommended or harder datasets, on a 5×5×5 mesh in the coarse mesh's density (Harris's energy), extrapolated from a smearing of 0.1 eV to none. For those each structure was given any symmetry that it had within 0.1 Å, and stretched to those datasets' lattice, which was relaxed at 800 eV. r²SCAN+rVV10, PBEsol and RPBE gave single points at those structures on the coarse mesh, stretched to each one's own lattice (for r²SCAN+rVV10 only to first order, by the pressure), and take r²SCAN's correction for the mesh and its force constants. Each relaxed its own gases and elements.", "search": "Each potential relaxed the guest from starts all over the crystal and within 2.8 Å of each vacancy, and shook the lowest forms. Forms with a neighbour of another element in the vacancy, and the guest at that neighbour's site, were also sought. r²SCAN screened the unlike low ones by single points, and relaxed the likeliest. A lower form can be missed, and the guest meets no other defect or guest. Twenty random cases were searched again, harder and from another seed but with the same potentials. They gave no lower interstitial, and one trap that was 0.04 eV lower. ", "definitions": "A solution energy is that of putting one guest atom in the crystal, in the lowest form found, and is positive where that costs energy. It's static unless it has the zero-point energies, of the guest and the gas alone. At a vacancy the guest may take the empty site or lie beside it, and the removed atom joins its own pure element (diamond-cubic Si; hexagonal close-packed Ti), so those energies are lower in a crystal that is poor in that element, and the sites are not for one equilibrium. A binding energy is that gained when an interstitial guest meets a vacancy that is already there. A solubility is the guests per host atom in equilibrium with 1 bar of each named gas, for an ideal gas and guests that don't meet. Above about −2 it only says how far the guest's activity must fall for the solution to be dilute, and any compound that the guest forms with the host would cap it. Values at a temperature count the guest's own harmonic vibrations and its equivalent places, but not the host's vibrations, expansion, melting or changes of phase, which can be worth a decade or two. A relaxation volume is the defect's swelling of the crystal at a fixed shape: the rise in the cell's pressure times its volume, over the bulk modulus for an even scaling of the perfect crystal. A free crystal's can differ much where the crystal is anisotropic or its atoms shift under pressure, and a small one even in sign. The strain energy is roughly what the even swelling would release, and hasn't been taken off.", "known_errors": "We found no sound measurement for this sort of guest and host, so these values are unchecked. In tests, a still finer mesh moved solution and binding energies by up to 0.07 eV (6%) in eight cases, harder datasets at 600 eV by up to 0.04 eV (1%) in six, and a self-consistent density moved five solution energies by up to 0.03 eV (1%). Seventeen metals' vacancies were within 3% of a second program's. The fine mesh's own correction can be 0.6 eV (20 to 60%), so the other methods, which borrow it, aren't wholly independent. The cell's size wasn't tested. Relaxation volumes come from the coarse mesh, and were up to 12% off for five interstitials, and probably about 20% for copper's vacancy, though one doubtful test gave 50%.", "host": {"name": "TiSi", "structure": "FeB type", "space_group": "Pnma (62)", "r²SCAN lattice constants, Å": [6.513, 3.634, 4.994], "r²SCAN bulk modulus, under a uniform stretch with no relaxation, GPa": 155, "supercell": "96 sites, about 12 Å or more from their images", "formation energy, eV per atom": {"r²SCAN": -0.8, "r²SCAN+rVV10": -0.82, "PBEsol": -0.85, "RPBE": -0.74}, "r²SCAN mean Bader charges, e": {"Ti": 1.23, "Si": -1.23}}, "forms": {"as an interstitial": {"solution energy, eV": {"from diamond": {"static": {"r²SCAN": 1.66, "r²SCAN+rVV10": 1.66, "PBEsol": 1.56, "RPBE": 1.57}}, "from CH₄, leaving H₂": {"static": {"r²SCAN": 3.0, "r²SCAN+rVV10": 2.88, "PBEsol": 2.85, "RPBE": 3.02}, "with zero-point energies": {"r²SCAN": 2.44, "r²SCAN+rVV10": 2.32, "PBEsol": 2.3, "RPBE": 2.47}}}, "agreement": "r²SCAN, r²SCAN+rVV10, PBEsol and RPBE put the static solution energy from diamond from 1.56 to 1.66 eV, a spread of 6% of r²SCAN's value.", "log₁₀ of the solubility in this form": {"under CH₄ and H₂": {"100 °C": {"r²SCAN": -29.9, "r²SCAN+rVV10": -28.3, "PBEsol": -28.1, "RPBE": -30.5}, "400 °C": {"r²SCAN": -14.2, "r²SCAN+rVV10": -13.3, "PBEsol": -13.2, "RPBE": -14.6}, "800 °C": {"r²SCAN": -6.7, "r²SCAN+rVV10": -6.1, "PBEsol": -6.1, "RPBE": -7.0}}}, "r²SCAN's lowest form": {"form": "The guest lies 1.82 Å from the nearest site, which is one of Ti.", "guest's nearest atoms' distances, Å": {"Si": [1.91, 1.93], "Ti": [2.0, 2.0, 2.43, 2.47]}, "guest's Bader charge, e": -2.27, "guest's Bader volume, Å³": 12.7, "quanta of the guest's vibrations, meV": [45, 81, 91], "relaxation volume, Å³": 5.4, "strain energy of the fixed cell, eV": 0.01, "atoms around the guest (x y z from it, Å)": "Si -1.90 0.00 -0.23; Si 1.42 0.00 -1.31; Ti -0.03 2.00 -0.11; Ti -0.03 -2.00 -0.11; Ti 2.16 0.00 1.11; Ti -0.95 0.00 2.28; Ti -0.98 0.00 -2.60; Si 0.84 1.86 2.33; Si 0.84 -1.86 2.33; Si -2.45 1.85 1.24; Si -2.45 -1.85 1.24; Si 0.82 1.85 -2.72; Si 0.82 -1.85 -2.72"}, "other low forms": [{"static energy over that form, eV": {"r²SCAN": 0.01, "r²SCAN+rVV10": 0.01, "PBEsol": -0.01, "RPBE": -0.04}, "in r²SCAN": {"form": "The guest lies 1.78 Å from the nearest site, which is one of Ti.", "guest's nearest atoms' distances, Å": {"Ti": [1.98, 2.0, 2.27, 2.27], "Si": [2.03, 2.03]}, "guest's Bader charge, e": -2.06, "guest's Bader volume, Å³": 11.8, "quanta of the guest's vibrations, meV": [55, 59, 90], "relaxation volume, Å³": 5.7, "strain energy of the fixed cell, eV": 0.01, "atoms around the guest (x y z from it, Å)": "Ti -1.97 0.00 -0.22; Ti 1.67 0.00 1.10; Si -0.36 -1.74 0.99; Si -0.36 1.74 0.99; Ti 0.53 -1.70 -1.41; Ti 0.53 1.70 -1.41; Si -0.96 0.00 2.53; Si -0.98 0.00 -2.65; Si 2.48 0.00 -1.56; Si 2.97 -1.83 -0.09; Si 2.97 1.83 -0.09"}}]}, "at the Si vacancy": {"lone vacancy's formation energy, eV": {"r²SCAN": 2.84, "r²SCAN+rVV10": 2.94, "PBEsol": 3.0, "RPBE": 2.55}, "solution energy, with the making of the vacancy, eV": {"from diamond": {"static": {"r²SCAN": 2.04, "r²SCAN+rVV10": 2.05, "PBEsol": 2.11, "RPBE": 1.99}}, "from CH₄, leaving H₂": {"static": {"r²SCAN": 3.38, "r²SCAN+rVV10": 3.27, "PBEsol": 3.4, "RPBE": 3.44}, "with zero-point energies": {"r²SCAN": 2.76, "r²SCAN+rVV10": 2.65, "PBEsol": 2.79, "RPBE": 2.84}}}, "binding energy, eV": {"static": {"r²SCAN": 2.46, "r²SCAN+rVV10": 2.55, "PBEsol": 2.45, "RPBE": 2.13}, "with zero-point energies": {"r²SCAN": 2.52, "r²SCAN+rVV10": 2.61, "PBEsol": 2.51, "RPBE": 2.18}}, "agreement": "r²SCAN, r²SCAN+rVV10, PBEsol and RPBE put the static binding energy from 2.13 to 2.55 eV, a spread of 17% of r²SCAN's value.", "log₁₀ of the vacancies per host atom that would trap half of the guests": {"100 °C": {"r²SCAN": -34.5, "r²SCAN+rVV10": -35.7, "PBEsol": -34.4, "RPBE": -30.1}, "400 °C": {"r²SCAN": -19.5, "r²SCAN+rVV10": -20.2, "PBEsol": -19.5, "RPBE": -17.1}, "800 °C": {"r²SCAN": -12.6, "r²SCAN+rVV10": -13.0, "PBEsol": -12.6, "RPBE": -11.1}}, "in r²SCAN": {"form": "The guest is on a site of Si, 0.08 Å from its centre.", "guest's nearest atoms' distances, Å": {"Ti": [2.34, 2.37, 2.37, 2.43, 2.43, 2.71, 2.81], "Si": [2.35, 2.35]}, "guest's Bader charge, e": -1.75, "guest's Bader volume, Å³": 14.2, "quanta of the guest's vibrations, meV": [27, 29, 41], "relaxation volume, Å³": -10.4, "strain energy of the fixed cell, eV": 0.04, "atoms around the guest (x y z from it, Å)": "Ti 0.74 0.00 -2.22; Si -0.62 1.74 1.45; Si -0.62 -1.74 1.45; Ti 1.67 1.68 0.12; Ti 1.67 -1.68 0.12; Ti -1.42 1.69 -1.04; Ti -1.42 -1.69 -1.04; Ti 0.81 0.00 2.58; Ti -2.45 0.00 1.39; Si 3.24 0.00 -1.01; Si -3.34 0.00 -1.00"}}, "at the Ti vacancy": {"lone vacancy's formation energy, eV": {"r²SCAN": 3.41, "r²SCAN+rVV10": 3.51, "PBEsol": 3.43, "RPBE": 3.1}, "solution energy, with the making of the vacancy, eV": {"from diamond": {"static": {"r²SCAN": 4.42, "r²SCAN+rVV10": 4.52, "PBEsol": 4.38, "RPBE": 4.11}}, "from CH₄, leaving H₂": {"static": {"r²SCAN": 5.77, "r²SCAN+rVV10": 5.74, "PBEsol": 5.68, "RPBE": 5.55}, "with zero-point energies": {"r²SCAN": 5.22, "r²SCAN+rVV10": 5.18, "PBEsol": 5.14, "RPBE": 5.02}}}, "binding energy, eV": {"static": {"r²SCAN": 0.65, "r²SCAN+rVV10": 0.65, "PBEsol": 0.61, "RPBE": 0.56}, "with zero-point energies": {"r²SCAN": 0.64, "r²SCAN+rVV10": 0.65, "PBEsol": 0.6, "RPBE": 0.55}}, "agreement": "r²SCAN, r²SCAN+rVV10, PBEsol and RPBE put the static binding energy from 0.56 to 0.65 eV, a spread of 14% of r²SCAN's value.", "log₁₀ of the vacancies per host atom that would trap half of the guests": {"100 °C": {"r²SCAN": -8.7, "r²SCAN+rVV10": -8.7, "PBEsol": -8.1, "RPBE": -7.6}, "400 °C": {"r²SCAN": -4.8, "r²SCAN+rVV10": -4.8, "PBEsol": -4.5, "RPBE": -4.2}, "800 °C": {"r²SCAN": -2.9, "r²SCAN+rVV10": -2.9, "PBEsol": -2.8, "RPBE": -2.6}}, "in r²SCAN": {"form": "The guest lies 1.83 Å from the nearest site, which is one of Ti. Site with no atom of its own within 0.7 Å: Ti (2.9 Å from the guest).", "guest's nearest atoms' distances, Å": {"Si": [1.89, 1.9], "Ti": [2.01, 2.01, 2.38, 2.41]}, "guest's Bader charge, e": -2.33, "guest's Bader volume, Å³": 13.1, "quanta of the guest's vibrations, meV": [58, 83, 88], "relaxation volume, Å³": 2.7, "strain energy of the fixed cell, eV": 0.0, "atoms around the guest (x y z from it, Å)": "Si -1.83 0.00 0.46; Si 1.31 0.00 1.38; Ti -0.04 2.00 0.17; Ti -0.04 -2.00 0.17; Ti 2.14 0.00 -1.04; Ti -0.97 0.00 -2.20; Si 0.83 1.86 -2.26; Si 0.83 -1.86 -2.26; Si -2.47 1.82 -1.14; Si -2.47 -1.82 -1.14; Si 0.68 1.81 2.79; Si 0.68 -1.81 2.79"}}}, "run_times": ["a perfect crystal, relaxed in r²SCAN in VASP, 5 runs (2 to 8 atoms): 68 to 1,187 s each on 32 vCPUs (AMD EPYC, Intel Xeon).", "a perfect crystal, relaxed in PBEsol in VASP, 4 runs (2 to 8 atoms): 35 to 664 s each on 32 vCPUs (AMD EPYC).", "a perfect crystal, relaxed in RPBE in VASP, 4 runs (2 to 8 atoms): 33 to 858 s each on 32 vCPUs (AMD EPYC, Intel Xeon).", "a perfect crystal, relaxed in r²SCAN+rVV10 in VASP, 4 runs (2 to 8 atoms): 68 to 810 s each on 32 vCPUs (AMD EPYC, Intel Xeon).", "a reference gas, relaxed in r²SCAN in VASP, with its vibrations, 2 runs (2 to 5 atoms): 197 to 443 s each on 16 vCPUs (AMD EPYC).", "a reference gas, relaxed in PBEsol in VASP, with its vibrations, 2 runs (2 to 5 atoms): 195 to 223 s each on 16 vCPUs (AMD EPYC).", "a reference gas, relaxed in RPBE in VASP, with its vibrations, 2 runs (2 to 5 atoms): 90 to 269 s each on 16 vCPUs (AMD EPYC, Intel Xeon).", "a reference gas, relaxed in r²SCAN+rVV10 in VASP, with its vibrations, 2 runs (2 to 5 atoms): 550 to 2,214 s each on 16 vCPUs (AMD EPYC).", "single points in r²SCAN and r²SCAN+rVV10 in VASP, with Bader charges by critic2, and r²SCAN's levels on the fine mesh, 9 runs (95 to 97 atoms): 2,287 to 5,980 s each on 32 vCPUs (AMD EPYC, Intel Xeon).", "a PBEsol single point in VASP, on the coarse mesh, 9 runs (95 to 97 atoms): 454 to 719 s each on 16 vCPUs (AMD EPYC, Intel Xeon).", "a RPBE single point in VASP, on the coarse mesh, 9 runs (95 to 97 atoms): 400 to 929 s each on 16 vCPUs (AMD EPYC, Intel Xeon).", "a search for forms and paths with the learned potential PET-MAD-S 1.6, which only proposes structures (97 atoms): 731 s on 8 vCPUs (AMD EPYC).", "a search for forms and paths with the learned potential PET-OMat-S 1.0, which only proposes structures (97 atoms): 750 s on 8 vCPUs (AMD EPYC).", "the choice of the next runs, with any further paths from the learned potential PET-MAD-S 1.6, 3 runs: 2 to 138 s each on 4 vCPUs (AMD EPYC).", "a r²SCAN single point in VASP, to screen a proposed structure, 37 runs (95 to 97 atoms): 305 to 1,374 s each on 16 vCPUs (AMD EPYC, Intel Xeon).", "a r²SCAN relaxation in VASP, with the guest's force constants, 7 runs (96 to 97 atoms): 1,103 to 2,584 s each on 32 vCPUs (AMD EPYC, Intel Xeon).", "a r²SCAN search for a saddle in VASP, with the guest's force constants and a descent to its ends, 2 runs (97 atoms): 2,399 to 7,322 s each on 32 vCPUs (AMD EPYC).", "PBEsol single points in VASP, with and without spin, 4 runs (96 to 97 atoms): 1,067 to 1,637 s each on 16 vCPUs (AMD EPYC).", "a search for single sites' forms with the learned potential PET-MAD-S 1.6, which only proposes structures, 2 runs (95 atoms): 378 to 454 s each on 4 vCPUs (AMD EPYC).", "a search for single sites' forms with the learned potential PET-OMat-S 1.0, which only proposes structures, 2 runs (95 atoms): 264 to 297 s each on 4 vCPUs (AMD EPYC).", "a r²SCAN relaxation in VASP, 2 runs (95 atoms): 628 to 1,103 s each on 32 vCPUs (AMD EPYC, Intel Xeon).", "a search for the guest's forms at a vacancy with the learned potential PET-MAD-S 1.6, which only proposes structures, 6 runs (96 atoms): 131 to 1,300 s each on 8 vCPUs (AMD EPYC, Intel Xeon).", "a search for the guest's forms at a vacancy with the learned potential PET-OMat-S 1.0, which only proposes structures, 2 runs (96 atoms): 99 to 104 s each on 8 vCPUs (AMD EPYC, Intel Xeon)."]}